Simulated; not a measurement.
{"formula": "SrLaNi2", "space_group": "Amm2", "property": "orbital make-up of the electronic states", "method": {"name": "r²SCAN, with Löwdin's projections of the states", "program": "our DFT code", "known_error": "In our tests on 61 crystals, our DFT code and VASP agreed within 0.05 eV on a centre and 1 point on a share nine times in ten, but another choice of orbitals often changes a share by 10 to 60% of itself, and typically moves a centre by 0.1 eV, or by 0.3 for an early metal's d and 0.7 for a metal's p."}, "notes": ["Our DFT code projects the states on free atoms' orbitals, made orthogonal by Löwdin's method, and our own script averages over energy, so counts and shares are approximate.", "A shell's centre is the mean energy of the middle 80% of its filled states, over all its element's atoms, and its marks are the means around their 10% and 90% points. Its count includes its share of the bonds, so a formally empty shell has one too.", "Energies are from the Fermi level, and states are counted down to −12 eV, or −17 for La 5d. A shell may have gaps between its marks, so its centre is a mean and needn't be a level. Weight in a distant band can pull a mark far out, and the centre too.", "Densities of states are of both spins, and are converged to about 5%, except beside narrow peaks and in dips. Those at the Fermi level are averaged over about 0.1 eV, so beside a steep edge they take in its tail.", "The rest of the states lies in shells that aren't named, such as most elements' outer s, or in no orbital, as between the atoms. Most metals' empty p shells aren't projected on, so their neighbours' counts and shares take in part of that weight.", "The empty d shell of Sr is projected on for the shares, and not for the counts.", "The d shells of Sr and La are wide enough to take in part of the neighbours' states, so their weight in the filled states and at the Fermi level can be too high.", "The f shell of La is empty in the free atom, so its count is mixed in from other states, and its weight in the filled states and at the Fermi level depends much on the projection."], "structure": {"cell": {"a": 4.142, "b": 4.056, "c": 11.973}, "sites": [["Sr", "2a", 0, 0, 0], ["La", "2b", 0.5, 0, 0.2662], ["Ni", "2a", 0, 0, 0.7088], ["Ni", "2b", 0.5, 0, 0.6072]], "relaxed_in": "r²SCAN", "starting_structure": "a guess, made by putting other elements into a structure that a learned potential had relaxed, and scaling its cell"}, "values": {"filled_shells": {"La 5d": {"electrons_per_atom": 2.5, "centre_eV": -1.99, "lower_mark_eV": -3.4, "upper_mark_eV": -0.4}, "La 4f": {"electrons_per_atom": 0.2, "centre_eV": -1.6, "lower_mark_eV": -2.7, "upper_mark_eV": -0.4}, "Ni 3d": {"electrons_per_atom": 9.0, "centre_eV": -1.7, "lower_mark_eV": -2.6, "upper_mark_eV": -0.8}}, "states_at_the_fermi_level_per_eV_per_atom": 0.87, "mean_states_per_eV_per_atom_in_ranges_from_the_fermi_level": {"−1.5 to 0 eV": 1.56, "−0.3 to 0 eV": 0.72, "0 to 0.3 eV": 0.75, "0 to 1.5 eV": 0.99}, "shares_at_the_fermi_level_percent": {"Ni 3d": 30, "La 5d": 28, "Sr 4d": 17, "La 4f": 2, "the rest": 23}, "states_at_the_fermi_level_per_eV_per_atom_of_its_element": {"Sr 4d": 0.58, "La 5d": 0.98, "La 4f": 0.083, "Ni 3d": 0.52}}, "ground_state": {"method": "r²SCAN", "program": "our DFT code", "energy_above_hull_meV_per_atom": 115, "magnetic_order": "none"}, "notes_on_the_results": {"notes": ["Within 1.5 eV of the Fermi level the density of states, per eV and atom and averaged over about 0.1 eV, is highest (2.96) at −1.40 eV. It stays above half of that from −2.58 to −0.73 eV, which reaches beyond those 1.5 eV. Within 1.5 eV of the Fermi level it is lowest (0.46) at −0.35 eV."]}, "run_times": {"this_property": ["Our DFT code, r²SCAN single point with density of states, 2 runs (4 atoms, 9×9×9 k-mesh, 4,624-point k-mesh for the density of states): 31 to 32 s each on 16 vCPUs (AMD EPYC).", "Of these, the runs added for the analysis of the shells (methods run: r²SCAN) used 8.3 vCPU-minutes.", "Of these, the runs added for the analysis of the Fermi level (methods run: r²SCAN) used 8.5 vCPU-minutes.", "A calculation may also rest on runs that weren't added for it."]}}